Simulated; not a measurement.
{"material": "I-42d ZnCN₂(100) on I-42d CdGeAs₂(110)", "family": "junctions of semiconductors and insulators", "design": {"substrate": "CdGeAs2", "film": "ZnCN2", "fit": 1}, "method": "One abrupt interface between two stoichiometric slabs in vacuum, at 0 K, with the film strained to the substrate. Indices are on the axes of each space group's standard setting. Each crystal was relaxed beforehand in r²SCAN+rVV10 in VASP. The learned potential PET-MAD ranked its faces and endings, and with D3 chose the arrangement, and but for magnetic metals and some other magnets set the film's thinning and inner displacements and each slab's far face, which DFT holds as they are. r²SCAN+rVV10 in our DFT code (PAW, 480 eV, dipole correction) relaxed up to 6 Å on each side of the interface, and the same atoms of each slab alone, for up to three pairs of endings. The values are those of the pair with the highest work of separation less the cost of its two cuts, which is the potential's less what the bare slabs gain in DFT. Band edges are those of the unstrained bulk crystals in HSE06, plus any spin–orbit shift from r²SCAN in VASP, lined up by the atoms' potentials in each slab's middle, and followed to the interface along any field there.", "check_against_measurements": {"summary": "The valence offsets were compared with published measurements on 103 pairs, whatever face was measured, and the conduction offsets on 40, many of them derived from measured gaps. They were 0.91 and 0.93 eV off (root mean square). Half of the valence offsets were within 0.38 eV, but 19 missed by over 1 eV, and the worst by 3.9 eV. Sorted afterwards, those with a face that is said to be made neutral by a partly filled plane, or with a warning of a field, did no better than predicting no change, and those with a gap of over 6 eV were about 1.2 eV off. The work and the dipole are unchecked. About a fifth of the library was added after this comparison: most of its magnets, ordered alloys and semimetals, every crystal of over 24 atoms, and those with Pr, Nd or a noble gas.", "properties": {"valence offset": {"bar": "missed, with a mean error in a change of 0.92 eV, against a bar of 0.35 and 1.76 for predicting no change", "least_change_taken_as_resolved": "0.95 eV"}, "conduction offset": {"bar": "missed, with a mean error in a change of 0.70 eV, against a bar of 0.35 and 1.42 for predicting no change", "least_change_taken_as_resolved": "0.95 eV"}}}, "known_limit": "Our DFT code often warns that a k-mesh, which is shifted off Γ, lacks the crystal's symmetry. For 107 bulk crystals with that warning, the HSE06 gaps were within 0.1 eV of VASP's. Its effect on the slabs is untested.", "warnings": ["Nothing tests how far the two crystals would react in time, or whether this interface could be grown. Other faces, endings or oxygen contents can give very different values."], "caution": "Some of these results are doubtful; see the notes after them.", "substrate": {"formula": "CdGeAs2", "space_group": "I-42d", "lattice_lengths_A": [5.96, 5.96, 11.266], "face": "(110)", "cells_in_the_ending": 1, "outer_planes_before_relaxing": "CdGeAs₂, CdGeAs₂ at 2.2 Å", "on_the_relaxed_bare_face": "each element's outermost atom lies at a depth of 0.0 Å for As, 0.9 Å for Cd and 1.0 Å for Ge", "hse06_gap_eV": 0.45, "r2scan_rvv10_gap_without_spin_orbit_coupling_eV": 0.15, "spin_orbit_coupling_included": true, "bare_ionisation_energy_eV": 5.09, "bare_electron_affinity_eV": 4.63}, "film": {"formula": "ZnCN2", "space_group": "I-42d", "lattice_lengths_A": [8.693, 8.693, 5.449], "face": "(100)", "cells_in_the_ending": 1, "outer_planes_before_relaxing": "N, ZnC at 0.5 Å, N at 1.0 Å, ZnCN₂ at 2.1 Å (the cut goes through a plane of Zn₂C₂, and leaves it partly filled, with ZnC)", "on_the_relaxed_bare_face": "each element's outermost atom lies at a depth of 0.0 Å for N, 0.4 Å for C and 0.7 Å for Zn", "note": "The lattice lengths are the unstrained crystal's, and the bare levels the strained film's.", "hse06_gap_eV": 4.92, "r2scan_rvv10_gap_without_spin_orbit_coupling_eV": 3.79, "spin_orbit_coupling_included": true, "bare_ionisation_energy_eV": 7.24, "bare_electron_affinity_eV": 2.32}, "fit": "2 cells of ZnCN₂(100) on 2 of CdGeAs₂(110), with [010] along [1-10], in 95.0 Å² and 248 atoms; the film is strained by +3.4% and −3.0% in the plane and −0.8% along its normal", "values": {"valence_offset_eV": -1.97, "conduction_offset_eV": 2.5, "work_of_separation_J_per_m2": 0.49, "shortest_distance_across_A": 1.96, "interface_dipole_eV": 0.18, "alignment": "straddling (type I), with the lower conduction edge in CdGeAs₂ and the higher valence edge in CdGeAs₂"}, "standard_errors": {"valence_offset_eV": 0.07, "conduction_offset_eV": 0.07, "interface_dipole_eV": 0.07}, "definitions": {"valence_offset_eV": "The film's valence edge less the substrate's.", "conduction_offset_eV": "The film's conduction edge less the substrate's.", "work_of_separation_J_per_m2": "The energy to part the interface into two relaxed slabs, with the film still strained.", "shortest_distance_across_A": "The shortest distance between an atom of the substrate and one of the film.", "interface_dipole_eV": "How far joining raises the film's levels against the substrate's, from where a common vacuum level puts them.", "standard_errors": "Rough allowances for tied endings, a field in a slab, charge in r²SCAN's bands or a semimetal's gap on the k-mesh. They aren't statistical, and leave out the method's own error."}, "search": ["the learned potential PET-MAD, with D3's dispersion, relaxed 48 placings of 2 pairs of endings, and has a work of separation of 0.46 J/m² for this one", "CdGeAs₂ ends, before relaxing and in one cell of its face, in CdGeAs₂, CdGeAs₂ at 2.2 Å", "ZnCN₂ ends, before relaxing and in one cell of its face, in N, ZnC at 0.5 Å, N at 1.0 Å, ZnCN₂ at 2.1 Å (the cut goes through a plane of Zn₂C₂, and leaves it partly filled, with ZnC)"], "other_endings": ["in the same DFT with ZnCN₂ ending in Zn, CN₂ at 1.0 Å, N₂ at 2.1 Å, Zn₂C₂ at 2.6 Å, which ranks 0.19 J/m² behind: valence offset −0.46 eV, conduction offset +4.00 eV, dipole +0.87 eV and work of separation 0.33 J/m², with a bare ionisation energy of 6.42 eV for ZnCN₂ and Zn–As nearest across (its joined cell's furthest atom, of Zn, moved 0.97 Å; less sure, for a field in a slab)"], "bonding": "shortest distance across 1.96 Å (N–Ge, the film's atom first); contacts within 1.17 times their covalent radii and 0.7 Å of both atoms' shortest: N–Ge 1.1 per nm² at 1.96 Å, N–Cd 1.1 per nm² at 2.33 Å, Zn–As 2.1 per nm² at 2.38–2.48 Å", "structure": {"cell_A": [[5.049, 6.749, 0.0], [-9.02, 6.749, 0.0], [0.0, 0.0, 60.48]], "symbols": "As Cd Ge As As Cd Ge As As Cd Ge As As Cd Ge As As Cd Ge As As Cd Ge As As Cd Ge As As Cd Ge As As Cd Ge As As Cd Ge As As Cd Ge As As Cd Ge As As Cd Ge As As Cd Ge As As Cd Ge As As Cd Ge As As Cd Ge As As Cd Ge As As Cd Ge As As Cd Ge As As Cd Ge As As Cd Ge As N Zn C N N N C Zn Zn C N N N N Zn Zn C C N N N N C Zn Zn C N N N N Zn Zn C C N N N N C Zn Zn C N N N N Zn Zn C C N N N N C Zn Zn C N N N N Zn Zn C C N N N N C Zn Zn C N N N Zn C N N Zn C N N N C Zn Zn C N N N N Zn Zn C C N N N N C Zn Zn C N N N N Zn Zn C C N N N N C Zn Zn C N N N N Zn Zn C C N N N N C Zn Zn C N N N N Zn Zn C C N N N N C Zn Zn C N N N Zn C N", "substrate_atoms": 88, "positions_from_the_learned_potential_A": [[2.6, 6.12, 7.43], [2.2, 3.68, 8.3], [-2.47, 6.91, 8.36], [-0.2, 2.53, 7.85], [-0.9, 5.86, 9.85], [-5.42, 6.72, 9.87], [-3.01, 10.17, 9.96], [-5.31, 9.35, 10.15], [0.17, 2.64, 11.97], [-1.98, 6.76, 12.11], [2.5, 3.36, 12.11], [2.59, 5.81, 12.19], [-5.44, 9.18, 14.08], [-2.98, 10.12, 14.2], [-5.5, 6.75, 14.2], [-0.79, 6.0, 14.32], [2.73, 6.0, 16.19], [2.52, 3.37, 16.31], [-1.99, 6.75, 16.31], [0.06, 2.43, 16.43], [-0.93, 5.81, 18.3], [-5.5, 6.75, 18.42], [-2.98, 10.12, 18.42], [-5.3, 9.38, 18.54], [0.21, 2.63, 20.4], [-1.99, 6.75, 20.52], [2.52, 3.37, 20.52], [2.59, 5.81, 20.64], [-5.44, 9.18, 22.51], [-2.98, 10.12, 22.63], [-5.5, 6.75, 22.63], [-0.79, 6.0, 22.75], [2.73, 5.98, 24.62], [-6.47, 10.09, 24.77], [-2.0, 6.78, 24.72], [0.07, 2.44, 24.84], [-0.93, 5.82, 26.69], [-5.37, 6.66, 27.0], [-3.06, 10.15, 26.85], [-5.32, 9.31, 27.02], [0.1, 2.91, 29.01], [-0.17, 0.32, 28.58], [2.43, 3.69, 28.78], [2.53, 6.07, 29.02], [-4.44, 6.12, 7.43], [-4.83, 3.68, 8.3], [4.57, 6.91, 8.36], [-2.18, 9.28, 7.85], [-2.89, 12.61, 9.85], [1.62, 6.72, 9.87], [-1.03, 3.42, 9.96], [-3.33, 2.6, 10.15], [-1.82, 9.39, 11.97], [0.01, 0.01, 12.11], [0.51, 10.11, 12.11], [-4.45, 5.81, 12.19], [1.59, 9.18, 14.08], [-0.99, 3.37, 14.2], [1.53, 6.75, 14.2], [-7.82, 6.0, 14.32], [-4.3, 6.0, 16.19], [0.54, 10.12, 16.31], [5.05, 6.75, 16.31], [-1.92, 9.18, 16.43], [-2.92, 12.56, 18.3], [1.53, 6.75, 18.42], [-0.99, 3.37, 18.42], [-3.31, 2.63, 18.54], [-1.78, 9.38, 20.4], [5.05, 6.75, 20.52], [0.54, 10.12, 20.52], [-4.45, 5.81, 20.64], [1.59, 9.18, 22.51], [-0.99, 3.37, 22.63], [1.53, 6.75, 22.63], [-7.82, 6.0, 22.75], [-4.31, 6.02, 24.64], [-4.53, 3.39, 24.7], [-9.01, 6.76, 24.73], [-1.94, 9.22, 24.85], [-2.83, 12.58, 26.68], [1.48, 6.81, 26.79], [-0.94, 3.39, 26.86], [-3.29, 2.66, 26.92], [-1.8, 9.28, 28.71], [-2.3, 6.53, 28.76], [-4.77, 3.73, 28.47], [-4.72, 5.81, 29.46], [-0.86, 7.42, 53.05], [-2.51, 7.99, 52.36], [0.12, 6.87, 52.66], [-3.32, 9.73, 52.25], [-2.05, 4.68, 50.82], [-3.38, 6.7, 51.21], [-2.69, 5.67, 51.0], [-2.75, 10.45, 50.55], [-4.91, 7.32, 50.2], [-0.1, 9.07, 49.93], [1.08, 8.74, 49.87], [-1.28, 9.36, 49.89], [-5.5, 5.97, 48.81], [-4.07, 8.9, 49.0], [-2.9, 2.89, 48.39], [-2.25, 8.43, 48.32], [-0.47, 6.13, 48.45], [-4.64, 5.26, 48.33], [-1.41, 6.7, 47.92], [-3.73, 4.6, 47.84], [-1.74, 9.61, 46.8], [1.7, 8.45, 46.8], [-2.27, 10.72, 46.78], [-2.55, 5.66, 46.58], [-0.02, 9.03, 45.93], [-4.8, 7.35, 45.67], [-3.62, 7.06, 45.63], [-1.48, 4.26, 45.63], [-0.68, 7.64, 44.61], [-4.42, 3.68, 44.61], [-2.6, 7.92, 44.09], [-2.49, 3.39, 44.09], [-5.26, 4.38, 44.07], [0.17, 6.93, 44.08], [-6.13, 5.05, 43.53], [-3.48, 9.64, 43.53], [-2.01, 4.55, 42.49], [-3.08, 6.76, 42.49], [-2.54, 5.66, 42.47], [-2.28, 10.72, 42.27], [-4.8, 7.34, 41.62], [-0.02, 9.04, 41.36], [1.16, 8.75, 41.32], [-1.21, 9.32, 41.32], [-5.45, 5.95, 40.3], [-4.15, 8.74, 40.3], [-2.87, 2.86, 39.78], [-2.22, 8.45, 39.78], [-0.48, 6.07, 39.76], [-4.61, 5.24, 39.77], [-1.35, 6.74, 39.22], [-3.75, 4.58, 39.22], [-1.74, 9.61, 38.18], [1.7, 8.45, 38.18], [-2.27, 10.72, 38.16], [-2.55, 5.66, 37.96], [-0.02, 9.03, 37.31], [-4.8, 7.35, 37.05], [-3.62, 7.06, 37.01], [-1.48, 4.26, 37.01], [-0.7, 7.63, 35.98], [-4.43, 3.7, 36.01], [-2.59, 7.93, 35.55], [-2.54, 3.41, 35.48], [-5.32, 4.39, 35.53], [0.09, 6.86, 35.45], [-6.26, 5.03, 35.06], [-3.59, 9.52, 34.79], [-2.0, 4.67, 33.99], [-3.2, 6.8, 33.94], [-2.62, 5.73, 33.92], [-2.28, 10.86, 33.64], [-4.57, 8.05, 33.38], [-0.12, 9.13, 32.82], [0.97, 8.68, 33.0], [-1.26, 9.6, 32.59], [-4.21, 8.83, 31.58], [-2.23, 8.76, 31.15], [-0.61, 6.21, 31.32], [-1.47, 6.93, 30.87], [-5.37, 10.8, 53.05], [2.0, 4.62, 52.36], [-4.39, 10.24, 52.66], [1.19, 6.36, 52.25], [-6.56, 8.06, 50.82], [1.13, 3.32, 51.21], [-7.2, 9.04, 51.0], [1.76, 7.08, 50.55], [-0.4, 3.94, 50.2], [-4.61, 12.44, 49.93], [-3.43, 12.12, 49.87], [3.23, 5.99, 49.89], [-0.99, 2.6, 48.81], [0.44, 5.52, 49.0], [-7.41, 6.26, 48.39], [2.26, 5.06, 48.32], [-4.98, 9.5, 48.45], [-0.13, 1.88, 48.33], [-5.92, 10.08, 47.92], [0.78, 1.22, 47.84], [2.77, 6.24, 46.8], [-2.81, 11.82, 46.8], [2.24, 7.34, 46.78], [-7.06, 9.03, 46.58], [-4.53, 12.4, 45.93], [-0.29, 3.97, 45.67], [0.89, 3.68, 45.63], [-5.99, 7.64, 45.63], [-5.19, 11.01, 44.61], [0.09, 0.3, 44.61], [1.91, 4.54, 44.09], [-7.0, 6.77, 44.09], [-0.75, 1.01, 44.07], [-4.34, 10.31, 44.08], [-1.62, 1.68, 43.53], [1.03, 6.26, 43.53], [-6.52, 7.93, 42.49], [1.43, 3.38, 42.49], [-7.05, 9.03, 42.47], [2.23, 7.34, 42.27], [-0.29, 3.97, 41.62], [-4.53, 12.41, 41.36], [-3.35, 12.12, 41.32], [3.3, 5.95, 41.32], [-0.94, 2.58, 40.3], [0.36, 5.36, 40.3], [-7.38, 6.23, 39.78], [2.29, 5.08, 39.78], [-4.99, 9.45, 39.76], [-0.1, 1.87, 39.77], [-5.86, 10.11, 39.22], [0.76, 1.2, 39.22], [2.77, 6.24, 38.18], [-2.81, 11.82, 38.18], [2.24, 7.34, 38.16], [-7.06, 9.03, 37.96], [-4.53, 12.4, 37.31], [-0.29, 3.97, 37.05], [0.89, 3.68, 37.01], [-5.99, 7.64, 37.01], [-5.17, 11.0, 35.95], [0.1, 0.32, 35.98], [1.94, 4.54, 35.57], [-7.02, 6.81, 35.45], [-0.8, 1.01, 35.53], [-4.4, 10.25, 35.39], [-1.75, 1.64, 35.09], [0.9, 6.12, 34.89], [-6.44, 8.05, 33.93], [1.31, 3.39, 33.97], [-7.1, 9.09, 33.9], [2.19, 7.42, 33.73], [-0.12, 4.62, 33.49], [-4.65, 12.45, 32.84], [-3.51, 12.09, 32.87], [3.18, 6.07, 32.75], [0.24, 5.44, 31.78], [2.14, 5.37, 31.29], [-5.11, 9.47, 31.07], [-6.05, 10.12, 30.62]], "relaxed_positions_A": [[2.6, 6.12, 7.43], [2.2, 3.68, 8.3], [-2.47, 6.91, 8.36], [-0.2, 2.53, 7.85], [-0.9, 5.86, 9.85], [-5.42, 6.72, 9.87], [-3.01, 10.17, 9.96], [-5.31, 9.35, 10.15], [0.17, 2.64, 11.97], [-1.98, 6.76, 12.11], [2.5, 3.36, 12.11], [2.59, 5.81, 12.19], [-5.44, 9.18, 14.08], [-2.98, 10.12, 14.2], [-5.5, 6.75, 14.2], [-0.79, 6.0, 14.32], [2.73, 6.0, 16.19], [2.52, 3.37, 16.31], [-1.99, 6.75, 16.31], [0.06, 2.43, 16.43], [-0.93, 5.81, 18.3], [-5.5, 6.75, 18.42], [-2.98, 10.12, 18.42], [-5.3, 9.38, 18.54], [0.21, 2.63, 20.4], [-1.99, 6.75, 20.52], [2.52, 3.37, 20.52], [2.59, 5.81, 20.64], [-5.44, 9.18, 22.51], [-2.98, 10.12, 22.63], [-5.5, 6.75, 22.63], [-0.79, 6.0, 22.75], [2.73, 6.01, 24.64], [-6.48, 10.11, 24.76], [-2.0, 6.77, 24.72], [0.07, 2.44, 24.85], [-0.94, 5.83, 26.7], [-5.36, 6.61, 27.01], [-3.06, 10.15, 26.86], [-5.33, 9.27, 27.01], [0.09, 2.92, 29.03], [-0.16, 0.34, 28.57], [2.42, 3.65, 28.74], [2.56, 6.03, 28.97], [-4.44, 6.12, 7.43], [-4.83, 3.68, 8.3], [4.57, 6.91, 8.36], [-2.18, 9.28, 7.85], [-2.89, 12.61, 9.85], [1.62, 6.72, 9.87], [-1.03, 3.42, 9.96], [-3.33, 2.6, 10.15], [-1.82, 9.39, 11.97], [0.01, 0.01, 12.11], [0.51, 10.11, 12.11], [-4.45, 5.81, 12.19], [1.59, 9.18, 14.08], [-0.99, 3.37, 14.2], [1.53, 6.75, 14.2], [-7.82, 6.0, 14.32], [-4.3, 6.0, 16.19], [0.54, 10.12, 16.31], [5.05, 6.75, 16.31], [-1.92, 9.18, 16.43], [-2.92, 12.56, 18.3], [1.53, 6.75, 18.42], [-0.99, 3.37, 18.42], [-3.31, 2.63, 18.54], [-1.78, 9.38, 20.4], [5.05, 6.75, 20.52], [0.54, 10.12, 20.52], [-4.45, 5.81, 20.64], [1.59, 9.18, 22.51], [-0.99, 3.37, 22.63], [1.53, 6.75, 22.63], [-7.82, 6.0, 22.75], [-4.31, 6.01, 24.63], [-4.57, 3.39, 24.69], [-9.0, 6.76, 24.73], [-1.97, 9.2, 24.87], [-2.84, 12.57, 26.68], [1.45, 6.86, 26.79], [-0.94, 3.4, 26.86], [-3.29, 2.71, 26.93], [-1.76, 9.29, 28.71], [-2.34, 6.57, 28.75], [-4.73, 3.78, 28.5], [-4.74, 5.84, 29.52], [-0.87, 7.42, 53.06], [-2.53, 7.98, 52.36], [0.11, 6.86, 52.67], [-3.33, 9.72, 52.26], [-2.06, 4.68, 50.83], [-3.39, 6.69, 51.21], [-2.71, 5.66, 51.0], [-2.77, 10.44, 50.56], [-4.93, 7.31, 50.21], [-0.11, 9.06, 49.94], [1.06, 8.74, 49.88], [-1.3, 9.35, 49.89], [-5.51, 5.96, 48.82], [-4.08, 8.89, 49.01], [-2.91, 2.88, 48.4], [-2.26, 8.43, 48.32], [-0.49, 6.12, 48.45], [-4.65, 5.25, 48.33], [-1.43, 6.69, 47.92], [-3.74, 4.59, 47.84], [-1.75, 9.61, 46.81], [1.69, 8.44, 46.81], [-2.29, 10.71, 46.79], [-2.56, 5.65, 46.59], [-0.04, 9.02, 45.93], [-4.81, 7.34, 45.68], [-3.63, 7.05, 45.64], [-1.49, 4.25, 45.63], [-0.69, 7.63, 44.62], [-4.43, 3.67, 44.62], [-2.62, 7.91, 44.1], [-2.5, 3.39, 44.1], [-5.27, 4.38, 44.08], [0.16, 6.92, 44.08], [-6.14, 5.04, 43.53], [-3.49, 9.63, 43.53], [-2.02, 4.55, 42.5], [-3.09, 6.75, 42.5], [-2.56, 5.65, 42.48], [-2.29, 10.71, 42.28], [-4.82, 7.34, 41.62], [-0.04, 9.03, 41.37], [1.15, 8.74, 41.33], [-1.22, 9.32, 41.32], [-5.47, 5.94, 40.31], [-4.16, 8.73, 40.31], [-2.89, 2.85, 39.79], [-2.23, 8.45, 39.79], [-0.49, 6.06, 39.77], [-4.62, 5.24, 39.77], [-1.36, 6.73, 39.22], [-3.76, 4.57, 39.22], [-1.75, 9.61, 38.19], [1.69, 8.44, 38.19], [-2.29, 10.71, 38.17], [-2.56, 5.65, 37.97], [-0.04, 9.02, 37.31], [-4.81, 7.34, 37.06], [-3.63, 7.05, 37.02], [-1.49, 4.25, 37.01], [-0.72, 7.62, 36.0], [-4.42, 3.71, 36.05], [-2.6, 7.92, 35.53], [-2.55, 3.4, 35.48], [-5.31, 4.41, 35.56], [0.11, 6.87, 35.5], [-6.24, 5.04, 35.08], [-3.53, 9.56, 34.88], [-1.99, 4.64, 33.98], [-3.22, 6.75, 33.94], [-2.62, 5.7, 33.9], [-2.29, 10.83, 33.67], [-4.61, 7.88, 33.23], [-0.09, 9.15, 32.85], [1.02, 8.73, 33.0], [-1.24, 9.59, 32.64], [-4.17, 8.82, 31.58], [-2.19, 8.83, 31.11], [-0.59, 6.24, 31.33], [-1.45, 6.95, 30.86], [-5.38, 10.79, 53.06], [1.98, 4.61, 52.36], [-4.4, 10.24, 52.67], [1.18, 6.35, 52.26], [-6.57, 8.05, 50.83], [1.12, 3.32, 51.21], [-7.22, 9.04, 51.0], [1.74, 7.07, 50.56], [-0.42, 3.94, 50.21], [-4.62, 12.44, 49.94], [-3.45, 12.11, 49.88], [3.21, 5.98, 49.89], [-1.0, 2.59, 48.82], [0.43, 5.52, 49.01], [-7.42, 6.26, 48.4], [2.25, 5.05, 48.32], [-5.0, 9.5, 48.45], [-0.14, 1.88, 48.33], [-5.94, 10.07, 47.92], [0.77, 1.21, 47.84], [2.76, 6.23, 46.81], [-2.82, 11.81, 46.81], [2.22, 7.34, 46.79], [-7.07, 9.03, 46.59], [-4.55, 12.4, 45.93], [-0.3, 3.97, 45.68], [0.88, 3.68, 45.64], [-6.0, 7.63, 45.63], [-5.2, 11.01, 44.62], [0.08, 0.29, 44.62], [1.89, 4.54, 44.1], [-7.01, 6.76, 44.1], [-0.76, 1.0, 44.08], [-4.35, 10.3, 44.08], [-1.63, 1.67, 43.53], [1.02, 6.26, 43.53], [-6.53, 7.92, 42.5], [1.42, 3.38, 42.5], [-7.07, 9.02, 42.48], [2.22, 7.34, 42.28], [-0.31, 3.96, 41.62], [-4.55, 12.4, 41.37], [-3.36, 12.11, 41.33], [3.29, 5.94, 41.32], [-0.96, 2.57, 40.31], [0.35, 5.36, 40.31], [-7.4, 6.23, 39.79], [2.28, 5.07, 39.79], [-5.0, 9.44, 39.77], [-0.11, 1.86, 39.77], [-5.87, 10.1, 39.22], [0.75, 1.2, 39.22], [2.76, 6.23, 38.19], [-2.82, 11.81, 38.19], [2.22, 7.34, 38.17], [-7.07, 9.03, 37.97], [-4.55, 12.4, 37.31], [-0.3, 3.97, 37.06], [0.88, 3.68, 37.02], [-6.0, 7.63, 37.01], [-5.2, 10.98, 35.98], [0.1, 0.33, 36.02], [1.93, 4.53, 35.54], [-7.03, 6.81, 35.45], [-0.79, 1.02, 35.55], [-4.38, 10.25, 35.45], [-1.73, 1.65, 35.08], [0.97, 6.18, 34.97], [-6.42, 8.04, 33.93], [1.28, 3.34, 33.97], [-7.09, 9.07, 33.89], [2.18, 7.4, 33.72], [-0.16, 4.46, 33.35], [-4.63, 12.45, 32.89], [-3.48, 12.15, 32.96], [3.19, 6.04, 32.78], [0.27, 5.48, 31.79], [2.17, 5.46, 31.24], [-5.08, 9.46, 31.05], [-6.0, 10.12, 30.59]], "largest_force_eV_per_A": 0.084}, "notes_on_the_results": {"warnings": ["The slab of ZnCN₂ carries a field, by which its levels are put 0.48 eV higher at the interface than in its middle. The values are less sure for that.", "ZnCN₂'s bare levels, and so the dipole, are those of its partly filled plane, and may be far from a real surface's. So may the line-up, where the crystals hardly bond."]}, "run_times": ["structure search with the learned potential PET-MAD and D3 (248 atoms): 1,159 s on 16 vCPUs (AMD EPYC).", "r²SCAN+rVV10 potentials and edges of a bulk crystal in our DFT code, 2 runs (8 to 16 atoms): 8 to 10 s each on 16 vCPUs (AMD EPYC).", "HSE06 band edges of a bulk crystal in our DFT code, 2 runs (8 to 16 atoms): 15 to 21 s each on 16 vCPUs (AMD EPYC).", "r²SCAN+rVV10 relaxation of a slab in our DFT code, 5 runs (88 to 248 atoms): 148 to 1,389 s each on 16 vCPUs (AMD EPYC, Intel Xeon).", "r²SCAN+rVV10 single point of a slab in our DFT code, 5 runs (88 to 248 atoms): 117 to 554 s each on 16 vCPUs (AMD EPYC, Intel Xeon)."]}